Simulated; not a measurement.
{"reaction": "MoF6 + (CH3)2NNH2 → Mo(CH3N(CH3)NH)F5 + HF", "what": "Protolysis in the gas: the CH3N(CH3)NH of (CH3)2NNH2 takes the place of F on Mo, and that leaves with its H.", "about": "One reaction of two uncharged molecules in the gas. The first is a precursor for atomic layer or chemical vapour deposition, a fragment of one or the product of its earlier exchanges, and the other a co-reactant, etchant, by-product or radical that it may meet. Such reactions run where doses overlap, and are only analogues of those on a surface. The reaction was listed by rule, so the same pair may react faster in another way, and its molecules may never have been made. Each is taken as a monomer, though some, such as BH3 and many of Al's, dimerise. Formulas show which atoms are joined, and no multiple bonds.", "method": {"program": "PySCF 2.15.1, in Gaussian basis sets with density fitting. Elements beyond Kr have scalar-relativistic core potentials, and lighter ones no relativity.", "search": "The learned potential OrbMol-v2 searched each molecule's shapes, conformers and spins. It sought the path from random guesses with the bonds half made, and by drawing the free molecules together, and followed each saddle down on both sides. Isomers of one complex are taken to interconvert freely.", "structures": "The lowest few forms of each molecule and the lowest path's saddles were relaxed in ωB97X-D3(BJ), in def2-TZVP with def2-SVP on C and H. So were that path's intermediates, and the reactants' complex and the deepest one where the potential binds them by over 34 kJ/mol, in one whole spin. That functional also gave the harmonic vibrations (by finite differences), the dipoles, the Mayer bond orders and the Hirshfeld charges, whose free atoms are spherical, spin-restricted Hartree–Fock ones.", "energies": "Single points on those structures in def2-TZVPD, with no counterpoise correction. ωB97M-V is the main method, and each molecule has the spin that is lowest in it. Open shells are unrestricted, and so is a singlet saddle, pair's complex or molecule with a partly filled d shell, where ωB97X-D3(BJ) finds that lower. Those states were tested for stability only in that functional, from which the others start. The d⁰ molecules of Cr, Ru and Os were tested too, unless a doubt says otherwise, but are taken as open shells only where all four functionals prefer that by 8 kJ/mol or more, since exact exchange favours it. Other singlet molecules are restricted and untested. r²SCAN has no exact exchange, and usually puts barriers too low. Spin–orbit coupling is left out, but for the levels of free O, OH and halogen atoms, which are from separate first-order PBE0 runs in our DFT code.", "CCSD(T)": "On restricted Hartree–Fock orbitals with a frozen core, in def2-TZVPP, plus MP2's change on going to def2-QZVPP. It isn't extrapolated to a complete basis. Transition metals' outer s and p shells, and the d shells of Ga to Br and In to I, are correlated in these valence bases with no counterpoise correction, which overbinds their saddles and complexes (by up to 26 kJ/mol, or 39%, in a few tests in MP2).", "thermal_terms": "Ideal gases at 1 bar, of rigid rotors with unscaled harmonic vibrations, each in one conformer. The entropy of modes under about 100 cm⁻¹ is damped by Grimme's formula. All the methods share these terms.", "rates": "Transition-state theory from the free reactants over each saddle, with Eckart's tunnelling. That is in series with their meeting, as hard spheres 5 Å across, and with the products' parting, by detailed balance with such a meeting (or for a single product, with its falling apart at kT/h). They're forward rates, in the limit of high pressure, with any complex in a steady state. An error of 10 kJ/mol changes one eightfold at 300 °C. The shared entropies' error can be tenfold too, and isn't in the spread."}, "known_errors": ["Against measurements on small molecules, ωB97M-V missed three of our five marks. Its reaction enthalpies are off by 7 kJ/mol on average (8%) in 27 cases with no transition metal, which passed, and by 20 (24%) in 14 with one, which missed. Its 16 rates of abstraction are off threefold on average, which passed. Its 12 other rates are off twentyfold, and their changes between like cases by 106%, which missed. The worst are its only two of transition metals: Ti(NMe2)4 with NH3 is ten million times too slow, for no known reason, and Fe(CO)4 with H2, which changes spin, 20,000 times too fast. Its 20 activation energies are off by 7 kJ/mol (42%), which missed. In that order CCSD(T), which lacks that Ti case, is off by 6%, 16%, elevenfold, eightfold and 21%. Four more cases have no calculated rate. Nearly all the rates are of silanes and germanes, and none is of Mo, W, Ru, Rh or Ir, nor of an exchange between centres, a silylation, an addition to an oxo or a transfer of O.", "In 47 random cases with a rate, most of them small, a separate search from other random starts gave one over ten times higher in 1 (2%), by 300,000 times, and over ten times lower in 2.", "DFT refines only the potential's lowest saddle for a stage, unless that fails. "], "molecules": {"MoF6": {"spin": "singlet", "reacting_bonds": ["Mo–F 1.82 Å, order 0.97"], "charges_e": ["Mo +1.15"], "dipole_D": 0.0, "symmetry_number": 24}, "(CH3)2NNH2": {"spin": "singlet", "reacting_bonds": ["H–N 1.01 Å, order 0.99"], "dipole_D": 1.7, "symmetry_number": 1}, "Mo(CH3N(CH3)NH)F5": {"spin": "singlet", "reacting_bonds": ["Mo–N 2.01 Å, order 0.97; summed over that group's 2 donor atoms, 1.58"], "charges_e": ["Mo +0.97"], "dipole_D": 7.95, "symmetry_number": 1}, "HF": {"spin": "singlet", "reacting_bonds": ["H–F 0.93 Å, order 0.97"], "dipole_D": 1.9, "symmetry_number": 1}}, "reaction_enthalpy_at_298_K_kJ_mol": {"ωB97M-V": -55.9, "PW6B95-D3(BJ)": -62.1, "PBE0-D3(BJ)": -53.2, "r²SCAN-D4": -38.7, "CCSD(T)": -83.9, "range": "45.2 kJ/mol, 77% of their mean size", "signs": "agree"}, "of_which_zero_point_kJ_mol": -5.0, "reaction_entropy_at_298_K_J_mol_K": -24.0, "ωB97M-V_reaction_free_energy_at_1_bar_kJ_mol": {"100 °C": -46.8, "200 °C": -44.3, "300 °C": -42.0, "400 °C": -39.9}, "paths": [{"whole_spin": "singlet", "tries": 128, "path": "The lowest found. A lower one may exist.", "stages": [{"saddle_between": "the reactants' complex and the products' complex, by descents on the potential, whose saddle is like this one", "imaginary_mode_cm-1": "859i", "enthalpy_over_the_free_reactants_at_298_K_kJ_mol": {"ωB97M-V": 27.2, "PW6B95-D3(BJ)": 16.8, "PBE0-D3(BJ)": 24.6, "r²SCAN-D4": 17.7, "range": "10.4 kJ/mol, 48% of their mean size", "signs": "agree"}, "of_which_zero_point_kJ_mol": 0.2, "entropy_at_298_K_J_mol_K": -190.1, "parting": ["Mo–F 2.22 Å, order 0.51", "H–N 1.20 Å, order 0.51"], "forming": ["Mo–N 2.12 Å, order 0.71; summed over that group's 2 donor atoms, 1.21", "H–F 1.21 Å, order 0.42"], "charge_on_the_first_reactants_atoms_e": -0.45, "structure_Å": "Mo 0.00 0.00 0.00; F 0.09 2.18 -0.42; F -0.40 -1.74 -0.57; F 0.09 0.88 1.66; F -1.76 0.06 0.46; F -0.62 0.35 -1.72; F 1.08 -1.14 1.05; C 1.86 0.55 -2.55; H 1.46 -0.18 -3.26; H 1.22 1.44 -2.56; H 2.90 0.82 -2.82; N 1.86 -0.06 -1.21; C 2.79 -1.20 -1.12; H 2.43 -1.96 -1.82; H 3.80 -0.87 -1.41; H 2.78 -1.61 -0.11; N 1.92 0.88 -0.18; H 1.25 1.87 -0.34; H 2.54 0.65 0.59"}], "lowest_complexes_found": [{"what": "the products' complex", "enthalpy_over_the_free_reactants_at_298_K_kJ_mol": {"ωB97M-V": -97.4, "PW6B95-D3(BJ)": -101.2, "PBE0-D3(BJ)": -95.0, "r²SCAN-D4": -82.6, "range": "18.6 kJ/mol, 20% of their mean size", "signs": "agree"}, "entropy_at_298_K_J_mol_K": -155.6, "parting": ["Mo–F 3.67 Å, order 0.00", "H–N 2.63 Å, order 0.00"], "forming": ["Mo–N 1.98 Å, order 1.03; summed over that group's 2 donor atoms, 1.64", "H–F 0.95 Å, order 0.89"], "charge_on_the_first_reactants_atoms_e": -0.41}, {"what": "the reactants' complex", "enthalpy_over_the_free_reactants_at_298_K_kJ_mol": {"ωB97M-V": -66.7, "PW6B95-D3(BJ)": -72.3, "PBE0-D3(BJ)": -60.4, "r²SCAN-D4": -73.0, "range": "12.6 kJ/mol, 19% of their mean size", "signs": "agree"}, "entropy_at_298_K_J_mol_K": -194.8, "parting": ["Mo–F 1.86 Å, order 0.89", "H–N 1.02 Å, order 0.98"], "forming": ["Mo–N 2.41 Å, order 0.53; summed over that group's 2 donor atoms, 0.58", "H–F 2.12 Å, order 0.00"], "charge_on_the_first_reactants_atoms_e": -0.25}]}], "rates": {"°C": [100, 200, 300, 400], "log10_rate_constant_cm3_per_molecule_and_s": {"ωB97M-V": [-20.0, -19.1, -18.4, -17.9], "PW6B95-D3(BJ)": [-18.5, -17.9, -17.5, -17.1], "PBE0-D3(BJ)": [-19.6, -18.8, -18.2, -17.7], "r²SCAN-D4": [-18.6, -18.0, -17.5, -17.2], "range": [1.5, 1.2, 0.9, 0.8]}, "ωB97M-V_log10_chance_per_collision": [-10.5, -9.6, -9.0, -8.6], "ωB97M-V_limited_at_300_°C_by": "a saddle", "ωB97M-V_tunnelling_factor_at_the_highest_saddle": [1.6, 1.4, 1.2, 1.2]}, "run_times": ["search over shapes, conformers and spins, with the learned potential OrbMol-v2, 4 runs (2 to 17 atoms): 12 to 91 s each on 4 vCPUs (AMD EPYC, Intel Xeon).", "ωB97X-D3(BJ) relaxations and vibrations, and single points in four functionals, in PySCF (7 atoms): 222 s on 8 vCPUs (Intel Xeon).", "ωB97X-D3(BJ) relaxations and vibrations, and single points in four functionals, in PySCF, 2 runs (2 to 12 atoms): 10 to 291 s each on 4 vCPUs (AMD EPYC).", "ωB97X-D3(BJ) relaxations and vibrations, and single points in four functionals, in PySCF (17 atoms): 1,137 s on 16 vCPUs (AMD EPYC).", "search for a reaction's path, with the learned potential OrbMol-v2, 2 runs (19 atoms): 648 to 790 s each on 16 vCPUs (AMD EPYC).", "ωB97X-D3(BJ) saddle search and vibrations, and single points in four functionals, in PySCF (19 atoms): 1,523 s on 16 vCPUs (AMD EPYC).", "ωB97X-D3(BJ) relaxation of a complex, its vibrations, and single points in four functionals, in PySCF, 2 runs (19 atoms): 1,554 to 2,925 s each on 16 vCPUs (AMD EPYC).", "CCSD(T) in a triple-zeta basis, and MP2 in that and a quadruple-zeta one, in PySCF (7 atoms): 585 s on 16 vCPUs (AMD EPYC).", "CCSD(T) in a triple-zeta basis, and MP2 in that and a quadruple-zeta one, in PySCF (12 atoms): 357 s on 8 vCPUs (AMD EPYC).", "CCSD(T) in a triple-zeta basis, and MP2 in that and a quadruple-zeta one, in PySCF (17 atoms): 5,824 s on 32 vCPUs (AMD EPYC).", "CCSD(T) in a triple-zeta basis, and MP2 in that and a quadruple-zeta one, in PySCF (2 atoms): 4 s on 4 vCPUs (AMD EPYC)."]}